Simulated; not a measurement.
{"title": "A surface atom desorbs with its end groups (the surface: bare tetragonal SrTiO₃(001), TiO₂-ended; the earlier steps: 4 × HCl on one Ti; what leaves with it: Cl₄; the atom: Ti)", "sort": "a surface atom desorbs with its end groups", "series": [{"series": "A surface atom desorbs with its end groups (the earlier steps: 4 × HCl on one cation; what leaves with it: Cl₄)", "what_changes": "the surface and its site", "here": "bare tetragonal SrTiO₃(001), TiO₂-ended; Ti"}, {"series": "A surface atom desorbs with its end groups (the surface: bare tetragonal SrTiO₃(001), TiO₂-ended; the earlier steps: 4 × HX on one Ti; what leaves with it: X₄; the atom: Ti)", "what_changes": "the halogen X", "here": "Cl"}], "method": "The structures were to be converged with r²SCAN+rVV10 on a slab, in the DFT code, after any search for them with a learned potential.", "no_result": "The step wasn't searched, since the product of the earlier step *TiCl + *O + HCl(g) → *TiCl–Cl + *O–H rearranged as it relaxed. ", "run_times": ["search for the lowest product with the learned potential PET-MAD and D3(BJ), 3 runs (106 to 108 atoms): 299 to 453 s each on 16 vCPUs (AMD EPYC, Intel Xeon).", "r²SCAN+rVV10 relaxation, with the learned potential PET-MAD choosing the steps, 6 runs (104 to 108 atoms): 68 to 311 s each on 16 vCPUs (AMD EPYC, Intel Xeon).", "r²SCAN+rVV10 single point, with a search for lower electronic states, 6 runs (104 to 108 atoms): 168 to 576 s each on 16 vCPUs (AMD EPYC, Intel Xeon).", "r²SCAN+rVV10 relaxation of a molecule in the DFT code, with the learned potential PET-MAD choosing the steps (2 atoms): 11 s on 8 vCPUs (AMD EPYC).", "r²SCAN+rVV10 single point of a molecule in the DFT code, with a search for lower electronic states (2 atoms): 15 s on 8 vCPUs (AMD EPYC)."]}